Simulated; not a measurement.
{"formula": "MgPtP", "space_group": "Pmc2_1", "property": "plasma frequency and Fermi velocity", "method": {"name": "r²SCAN", "program": "The DFT code and BoltzTraP2 26.3.1", "known_error": "In our tests on 28 metals, its plasma frequencies missed the measured ones by 13% in the median and were mostly too high, most of all in the magnets Fe and FeSn, at 1.7 and 2.6 times the measured."}, "notes": ["BoltzTraP2 interpolated the bands from 184 irreducible k-points. The sums over the Fermi surface are at 300 K, without spin–orbit coupling. The plasma frequency is Drude's, unscreened. All electrons are taken to have one mean free path λ, which isn't calculated. Correlations that make electrons heavier are left out."], "values": {"plasma_frequency_eV": 2.6, "rms_fermi_velocity_1e5_m_per_s": 5.16, "resistivity_times_mean_free_path_1e-16_ohm_m2": 39.8, "lowest_plasma_frequency_eV": 1.64, "highest_plasma_frequency_eV": 3.72, "resistivity_times_mean_free_path_along_best_axis_1e-16_ohm_m2": 20.6, "resistivity_times_mean_free_path_along_worst_axis_1e-16_ohm_m2": 81.2}, "structure": {"cell": {"a": 3.933, "b": 8.259, "c": 6.287}, "sites": [["Mg", "2a", 0, 0.0829, 0], ["Mg", "2a", 0, 0.361, 0.4299], ["Pt", "2b", 0.5, 0.1593, 0.6853], ["Pt", "2b", 0.5, 0.3222, 0.0701], ["P", "2b", 0.5, 0.109, 0.3161], ["P", "2b", 0.5, 0.4337, 0.7364]], "relaxed_in": "r²SCAN", "starting_structure": "a guess, made by putting other elements into another crystal's structure, and relaxing or resizing it with learned potentials"}, "ground_state": {"method": "r²SCAN", "program": "dft", "energy_above_hull_meV_per_atom": 54, "magnetic_order": "none"}, "notes_on_the_results": {"notes": ["The plasma frequency is 3.72 eV along a, 1.93 along b and 1.64 along c, with a root mean square of 2.60. On their own k-mesh, these sums have 0.17 states per eV and atom at the Fermi level.", "The resistivity times λ is 20.6 × 10⁻¹⁶ Ω m² along a, 68.7 along b and 81.2 along c, with a harmonic mean of 39.8."]}, "run_times": {"this_property": ["r²SCAN single point with band energies, 3 runs (12 atoms, 240 k-points): from 14 s (bands at 184 k-points) to 27 s (bands at 320 k-points) on 16 vCPUs, summing to 56 s.", "BoltzTraP2, band interpolation and Boltzmann transport, 2 runs (12 atoms, 5 bands): 3 s (75 irreducible k-points) and 3 s (184 irreducible k-points) on 4 vCPUs (Intel Xeon).", "Together these used 15 vCPU-minutes."]}}